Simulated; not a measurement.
{"material": "I-42d CdSnP₂(100) on Fm-3m PbS(100)", "family": "junctions of semiconductors and insulators", "design": {"substrate": "PbS", "film": "CdSnP2", "fit": 1}, "method": "One abrupt interface between two stoichiometric slabs in vacuum, at 0 K, with the film strained to the substrate. Indices are on the axes of each space group's standard setting. Each crystal was relaxed beforehand in r²SCAN+rVV10 in VASP. The learned potential PET-MAD ranked its faces and endings, and with D3 chose the arrangement, and but for magnetic metals and some other magnets set the film's thinning and inner displacements and each slab's far face, which DFT holds as they are. r²SCAN+rVV10 in our DFT code (PAW, 480 eV, dipole correction) relaxed up to 6 Å on each side of the interface, and the same atoms of each slab alone, for up to three pairs of endings. The values are those of the pair with the highest work of separation less the cost of its two cuts, which is the potential's less what the bare slabs gain in DFT. Band edges are those of the unstrained bulk crystals in HSE06, plus any spin–orbit shift, lined up by the atoms' potentials in each slab's middle, and followed to the interface along any field there. The spin–orbit shifts of PbS are HSE06's own, on that build. They're how far the whole zone's edges move, against the mean potential, when the coupling is turned on. The spin–orbit shifts of CdSnP₂ are from r²SCAN in VASP.", "check_against_measurements": {"summary": "The valence offsets were compared with published measurements on 103 pairs, whatever face was measured, and the conduction offsets on 40, many of them derived from measured gaps. They were 0.91 and 0.93 eV off (root mean square). Half of the valence offsets were within 0.38 eV, but 19 missed by over 1 eV, and the worst by 3.9 eV. Sorted afterwards, those with a face that is said to be made neutral by a partly filled plane, or with a warning of a field, did no better than predicting no change, and those with a gap of over 6 eV were about 1.2 eV off. The work and the dipole are unchecked. About a fifth of the library was added after this comparison: most of its magnets, ordered alloys and semimetals, every crystal of over 24 atoms, and those with Pr, Nd or a noble gas.", "properties": {"valence offset": {"bar": "missed, with a mean error in a change of 0.92 eV, against a bar of 0.35 and 1.76 for predicting no change", "least_change_taken_as_resolved": "0.95 eV"}, "conduction offset": {"bar": "missed, with a mean error in a change of 0.70 eV, against a bar of 0.35 and 1.42 for predicting no change", "least_change_taken_as_resolved": "0.95 eV"}}}, "known_limit": "Our DFT code often warns that a k-mesh, which is shifted off Γ, lacks the crystal's symmetry. For 107 bulk crystals with that warning, the HSE06 gaps were within 0.1 eV of VASP's. Its effect on the slabs is untested.", "warnings": ["Nothing tests how far the two crystals would react in time, or whether this interface could be grown. Other faces, endings or oxygen contents can give very different values."], "caution": "Some of these results are doubtful; see the notes after them.", "substrate": {"formula": "PbS", "space_group": "Fm-3m", "lattice_lengths_A": [5.944, 5.944, 5.944], "face": "(100)", "cells_in_the_ending": 1, "outer_planes_before_relaxing": "PbS, PbS at 3.0 Å", "on_the_relaxed_bare_face": "each element's outermost atom lies at a depth of 0.0 Å for Pb and 0.0 Å for S", "hse06_gap_eV": 0.3, "r2scan_rvv10_gap_without_spin_orbit_coupling_eV": 0.59, "spin_orbit_coupling_included": true, "bare_ionisation_energy_eV": 4.41, "bare_electron_affinity_eV": 4.1}, "film": {"formula": "CdSnP2", "space_group": "I-42d", "lattice_lengths_A": [5.911, 5.911, 11.564], "face": "(100)", "cells_in_the_ending": 1, "outer_planes_before_relaxing": "P₂, Cd₂Sn₂ at 1.5 Å, P₄ at 3.0 Å (the cut goes through a plane of P₄, and leaves it partly filled, with P₂)", "on_the_relaxed_bare_face": "each element's outermost atom lies at a depth of 0.0 Å for P, 1.4 Å for Sn and 1.6 Å for Cd", "note": "The lattice lengths are the unstrained crystal's, and the bare levels the strained film's.", "hse06_gap_eV": 1.2, "r2scan_rvv10_gap_without_spin_orbit_coupling_eV": 0.82, "spin_orbit_coupling_included": true, "bare_ionisation_energy_eV": 5.48, "bare_electron_affinity_eV": 4.28}, "fit": "1 cell of CdSnP₂(100) on 4 of PbS(100), with [010] along [001], in 70.7 Å² and 128 atoms; the film is strained by +2.8% and +0.6% in the plane and −2.1% along its normal", "values": {"valence_offset_eV": -0.18, "conduction_offset_eV": 0.72, "work_of_separation_J_per_m2": 0.42, "shortest_distance_across_A": 2.13, "interface_dipole_eV": 0.89, "alignment": "straddling (type I), with the lower conduction edge in PbS and the higher valence edge in PbS"}, "standard_errors": {}, "definitions": {"valence_offset_eV": "The film's valence edge less the substrate's.", "conduction_offset_eV": "The film's conduction edge less the substrate's.", "work_of_separation_J_per_m2": "The energy to part the interface into two relaxed slabs, with the film still strained.", "shortest_distance_across_A": "The shortest distance between an atom of the substrate and one of the film.", "interface_dipole_eV": "How far joining raises the film's levels against the substrate's, from where a common vacuum level puts them."}, "search": ["the learned potential PET-MAD, with D3's dispersion, relaxed 32 placings, and has a work of separation of 0.36 J/m² for this one", "PbS ends, before relaxing and in one cell of its face, in PbS, PbS at 3.0 Å", "CdSnP₂ ends, before relaxing and in one cell of its face, in P₂, Cd₂Sn₂ at 1.5 Å, P₄ at 3.0 Å (the cut goes through a plane of P₄, and leaves it partly filled, with P₂)"], "other_endings": [], "bonding": "shortest distance across 2.13 Å (P–S, the film's atom first); contacts within 1.17 times their covalent radii and 0.7 Å of both atoms' shortest: P–S 1.4 per nm² at 2.13 Å, Cd–S 2.8 per nm² at 2.56–2.69 Å, P–Pb 4.2 per nm² at 2.76–2.82 Å", "structure": {"cell_A": [[4.203, 4.203, 0.0], [-8.407, 8.407, 0.0], [0.0, 0.0, 60.48]], "symbols": "Pb S Pb S Pb S Pb S Pb S Pb S Pb S Pb S Pb S Pb S Pb S Pb S Pb S Pb S Pb S Pb S Pb S Pb S Pb S Pb S Pb S Pb S Pb S Pb S Pb S Pb S Pb S Pb S Pb S Pb S Pb S Pb S P P Cd Cd Sn Sn P P P P Cd Cd Sn Sn P P P P Cd Cd Sn Sn P P P P Cd Cd Sn Sn P P P P Cd Cd Sn Sn P P P P Cd Cd Sn Sn P P P P Cd Cd Sn Sn P P P P Cd Cd Sn Sn P P", "substrate_atoms": 64, "positions_from_the_learned_potential_A": [[-2.1, 6.31, 7.39], [-4.2, 4.21, 7.44], [-4.2, 4.2, 10.22], [-2.1, 6.3, 10.17], [-2.1, 6.3, 13.32], [-4.2, 4.2, 13.32], [0.0, 8.41, 16.3], [-2.1, 6.3, 16.3], [-2.1, 6.3, 19.27], [0.0, 8.41, 19.27], [0.0, 8.41, 22.24], [-2.1, 6.3, 22.24], [-2.18, 6.37, 25.13], [-4.16, 4.17, 25.39], [-0.14, 8.35, 28.25], [-2.31, 6.02, 28.91], [-6.3, 6.31, 7.39], [-4.2, 8.41, 7.44], [-4.2, 8.4, 10.22], [-6.3, 6.3, 10.17], [-6.3, 6.3, 13.32], [-4.2, 8.41, 13.32], [-4.2, 8.41, 16.3], [-6.3, 6.3, 16.3], [-2.1, 10.51, 19.27], [-4.2, 8.41, 19.27], [-4.2, 8.41, 22.24], [-2.1, 10.51, 22.24], [-6.3, 6.34, 25.17], [-4.12, 8.39, 25.15], [-4.23, 8.27, 28.67], [-6.19, 6.46, 27.82], [-6.3, 10.51, 7.39], [0.01, 0.01, 7.44], [-8.4, 8.4, 10.22], [-6.3, 10.51, 10.17], [2.1, 2.1, 13.32], [0.0, 0.0, 13.32], [0.0, 0.0, 16.3], [2.1, 2.1, 16.3], [-6.3, 10.51, 19.27], [0.0, 0.0, 19.27], [0.0, 0.0, 22.24], [-6.3, 10.51, 22.24], [-6.25, 10.54, 25.14], [4.15, 4.16, 25.11], [-7.9, 8.58, 28.35], [-5.7, 10.97, 28.4], [-2.1, 2.1, 7.39], [0.01, 4.21, 7.44], [0.0, 4.2, 10.22], [-2.1, 2.1, 10.17], [-2.1, 2.1, 13.32], [0.0, 4.2, 13.32], [-0.0, 4.2, 16.3], [-2.1, 2.1, 16.3], [2.1, 6.3, 19.27], [-0.0, 4.2, 19.27], [-0.0, 4.2, 22.24], [-2.1, 2.1, 22.24], [2.1, 6.21, 25.27], [0.04, 4.14, 25.16], [-0.29, 4.15, 28.2], [1.91, 6.42, 28.51], [-1.99, 6.91, 53.09], [-2.0, 4.74, 53.03], [3.14, 3.94, 51.27], [-3.73, 7.84, 51.45], [0.03, 7.88, 51.65], [0.23, 4.09, 51.68], [-0.07, 5.96, 50.01], [-0.14, 1.9, 50.31], [-4.52, 5.78, 50.24], [-4.41, 10.08, 50.31], [-2.33, 5.88, 48.79], [2.06, 5.91, 48.69], [-6.52, 10.05, 48.81], [-2.33, 10.11, 48.77], [-6.49, 7.99, 47.36], [-2.24, 8.02, 47.32], [1.88, 3.76, 47.32], [-2.28, 3.79, 47.29], [-4.39, 12.19, 45.88], [-4.38, 7.99, 45.88], [-0.18, 7.99, 45.87], [-0.19, 3.79, 45.87], [-0.18, 5.89, 44.47], [-0.14, 1.71, 44.43], [-4.42, 5.86, 44.43], [-4.38, 10.09, 44.39], [-2.29, 5.89, 42.99], [1.93, 5.89, 42.99], [-6.48, 10.09, 42.98], [-2.29, 10.09, 42.98], [-6.49, 7.99, 41.57], [-2.24, 8.02, 41.54], [1.88, 3.76, 41.54], [-2.28, 3.79, 41.5], [-4.39, 12.19, 40.09], [-4.38, 7.99, 40.09], [-0.18, 7.99, 40.08], [-0.19, 3.79, 40.08], [-0.18, 5.89, 38.68], [-0.14, 1.71, 38.64], [-4.42, 5.86, 38.64], [-4.38, 10.09, 38.6], [-2.29, 5.89, 37.2], [1.93, 5.89, 37.2], [-6.48, 10.09, 37.19], [-2.29, 10.09, 37.19], [-6.49, 7.99, 35.78], [-2.24, 8.02, 35.75], [1.88, 3.76, 35.75], [-2.28, 3.79, 35.71], [-4.4, 12.31, 34.39], [-4.38, 7.92, 34.34], [-0.14, 7.99, 34.27], [-0.21, 3.88, 34.27], [-0.1, 5.94, 32.7], [-0.29, 1.77, 32.89], [-4.49, 5.83, 32.81], [-4.27, 10.14, 33.1], [-2.36, 6.17, 31.48], [2.09, 5.57, 31.09], [-6.41, 9.9, 31.89], [-2.43, 9.66, 31.39], [-6.34, 7.86, 30.5], [1.58, 3.21, 30.1]], "relaxed_positions_A": [[-2.1, 6.31, 7.39], [-4.2, 4.21, 7.44], [-4.2, 4.2, 10.22], [-2.1, 6.3, 10.17], [-2.1, 6.3, 13.32], [-4.2, 4.2, 13.32], [0.0, 8.41, 16.3], [-2.1, 6.3, 16.3], [-2.1, 6.3, 19.27], [0.0, 8.41, 19.27], [0.0, 8.41, 22.24], [-2.1, 6.3, 22.24], [-2.18, 6.37, 25.12], [-4.17, 4.16, 25.38], [-0.15, 8.36, 28.26], [-2.32, 6.03, 28.93], [-6.3, 6.31, 7.39], [-4.2, 8.41, 7.44], [-4.2, 8.4, 10.22], [-6.3, 6.3, 10.17], [-6.3, 6.3, 13.32], [-4.2, 8.41, 13.32], [-4.2, 8.41, 16.3], [-6.3, 6.3, 16.3], [-2.1, 10.51, 19.27], [-4.2, 8.41, 19.27], [-4.2, 8.41, 22.24], [-2.1, 10.51, 22.24], [-6.3, 6.33, 25.16], [-4.14, 8.39, 25.15], [-4.23, 8.29, 28.68], [-6.18, 6.45, 27.83], [-6.3, 10.51, 7.39], [0.01, 0.01, 7.44], [-8.4, 8.4, 10.22], [-6.3, 10.51, 10.17], [2.1, 2.1, 13.32], [0.0, 0.0, 13.32], [0.0, 0.0, 16.3], [2.1, 2.1, 16.3], [-6.3, 10.51, 19.27], [0.0, 0.0, 19.27], [0.0, 0.0, 22.24], [-6.3, 10.51, 22.24], [-6.25, 10.54, 25.13], [4.16, 4.16, 25.11], [-7.89, 8.61, 28.3], [-5.72, 11.0, 28.41], [-2.1, 2.1, 7.39], [0.01, 4.21, 7.44], [0.0, 4.2, 10.22], [-2.1, 2.1, 10.17], [-2.1, 2.1, 13.32], [0.0, 4.2, 13.32], [0.0, 4.2, 16.3], [-2.1, 2.1, 16.3], [2.1, 6.3, 19.27], [0.0, 4.2, 19.27], [0.0, 4.2, 22.24], [-2.1, 2.1, 22.24], [2.11, 6.21, 25.24], [0.03, 4.15, 25.13], [-0.28, 4.17, 28.2], [1.92, 6.43, 28.52], [-1.99, 6.93, 53.1], [-2.0, 4.76, 53.05], [3.14, 3.96, 51.29], [-3.73, 7.86, 51.47], [0.02, 7.9, 51.67], [0.23, 4.11, 51.7], [-0.07, 5.98, 50.02], [-0.15, 1.92, 50.32], [-4.53, 5.8, 50.26], [-4.42, 10.1, 50.32], [-2.34, 5.9, 48.81], [2.05, 5.93, 48.7], [-6.53, 10.08, 48.82], [-2.33, 10.13, 48.78], [-6.49, 8.01, 47.38], [-2.25, 8.04, 47.34], [1.88, 3.78, 47.34], [-2.29, 3.81, 47.3], [-4.4, 12.22, 45.9], [-4.38, 8.01, 45.9], [-0.18, 8.01, 45.89], [-0.19, 3.81, 45.89], [-0.19, 5.91, 44.48], [-0.15, 1.74, 44.45], [-4.43, 5.88, 44.45], [-4.39, 10.11, 44.41], [-2.3, 5.91, 43.0], [1.92, 5.91, 43.0], [-6.49, 10.11, 43.0], [-2.29, 10.12, 43.0], [-6.49, 8.01, 41.59], [-2.25, 8.04, 41.55], [1.88, 3.78, 41.55], [-2.29, 3.81, 41.52], [-4.4, 12.22, 40.11], [-4.38, 8.01, 40.11], [-0.18, 8.01, 40.1], [-0.19, 3.81, 40.1], [-0.19, 5.91, 38.7], [-0.15, 1.74, 38.66], [-4.43, 5.88, 38.66], [-4.39, 10.11, 38.62], [-2.3, 5.91, 37.21], [1.92, 5.91, 37.21], [-6.49, 10.11, 37.21], [-2.29, 10.12, 37.21], [-6.49, 8.01, 35.8], [-2.25, 8.04, 35.76], [1.88, 3.78, 35.76], [-2.29, 3.81, 35.73], [-4.41, 12.31, 34.38], [-4.38, 7.92, 34.34], [-0.15, 8.0, 34.28], [-0.21, 3.88, 34.29], [-0.09, 5.94, 32.72], [-0.29, 1.78, 32.9], [-4.49, 5.83, 32.82], [-4.26, 10.14, 33.09], [-2.34, 6.07, 31.49], [2.09, 5.6, 31.08], [-6.41, 9.9, 31.88], [-2.42, 9.68, 31.34], [-6.36, 7.88, 30.47], [1.57, 3.23, 30.11]], "largest_force_eV_per_A": 0.028}, "notes_on_the_results": {"warnings": ["Spin–orbit coupling may close or invert PbS's gap, so its edges may be out by a few tenths of an eV.", "CdSnP₂'s bare levels, and so the dipole, are those of its partly filled plane, and may be far from a real surface's. So may the line-up, where the crystals hardly bond.", "The comparison with measurements had no search of the whole zone, and took every spin–orbit shift from r²SCAN, so it doesn't test how the edges of PbS are found here."]}, "run_times": ["structure search with the learned potential PET-MAD and D3 (128 atoms): 251 s on 16 vCPUs (AMD EPYC).", "r²SCAN+rVV10 potentials and edges of a bulk crystal in our DFT code, 2 runs (2 to 8 atoms): 5 to 12 s each on 16 vCPUs (AMD EPYC).", "HSE06 band edges of a bulk crystal in our DFT code, 2 runs (2 to 8 atoms): 8 to 9 s each on 16 vCPUs (AMD EPYC).", "r²SCAN+rVV10 relaxation of a slab in our DFT code, 3 runs (64 to 128 atoms): 36 to 362 s each on 16 vCPUs (AMD EPYC, Intel Xeon).", "r²SCAN+rVV10 single point of a slab in our DFT code, 3 runs (64 to 128 atoms): 26 to 279 s each on 16 vCPUs (Intel Xeon).", "HSE06 band edges of PbS, at listed points and over the zone, in our DFT code (2 atoms): 9 s on 16 vCPUs (AMD EPYC).", "HSE06 band edges of PbS over the zone, without and with spin–orbit coupling, each started from r²SCAN, in our DFT code (2 atoms): 54 s on 16 vCPUs (Intel Xeon).", "HSE06 band edges of CdSnP₂, at listed points and over the zone, in our DFT code (8 atoms): 16 s on 16 vCPUs (AMD EPYC)."]}